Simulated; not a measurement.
{"material": "Fm-3m InTe(111) on Pnma MoO₃(100)", "family": "metals on semiconductors and insulators", "design": {"substrate": "MoO3", "film": "InTe", "fit": 1}, "method": "One abrupt interface between two stoichiometric slabs in vacuum, at 0 K, with the film strained to the substrate. Indices are on the axes of each space group's standard setting. Each crystal was relaxed beforehand in r²SCAN+rVV10 in VASP. The learned potential PET-MAD ranked its faces and endings, and with D3 chose the arrangement, and but for magnetic metals and some other magnets set the film's thinning and inner displacements and each slab's far face, which DFT holds as they are. r²SCAN+rVV10 in our DFT code (PAW, 480 eV, dipole correction) relaxed up to 6 Å on each side of the interface, and the same atoms of each slab alone, for up to three pairs of endings. The values are those of the pair with the highest work of separation less the cost of its two cuts, which is the potential's less what the bare slabs gain in DFT. Band edges are those of the unstrained bulk crystals in HSE06, plus any spin–orbit shift from r²SCAN in VASP, lined up by the atoms' potentials in each slab's middle, and followed to the interface along any field there.", "check_against_measurements": {"summary": "The barriers were compared with published measurements on 249 pairs, whatever face was measured and with a pair's two barriers related by its measured gap, and were 0.45 eV off for electrons and 0.53 for holes (root mean square), with the largest misses on wide gaps. Their differences between two substrates under one metal beat predicting none, though for electrons only narrowly without the gaps of over 5 eV, but those between two metals on one substrate didn't: they were 0.44 eV off against 0.38, though 70% of those measured at 0.2 eV or more had the right sign. The works were compared with those of 62 pairs, mostly from liquid drops on ceramics or glass and then raised by 28% (the median by which the solid metals' calculated surface energies exceed their liquids' measured surface tensions), and were 0.76 J/m² too high on average, most of all on nitrides, SiC and diamond, and their differences were worse than predicting none (1.04 against 0.54 J/m²). The dipole is unchecked. Where two metals' barriers were calculated to differ by 0.65 eV or more, the measured difference was typically a third of that, so a ranking of metals is the calculation's, and may not hold in real contacts. The 25 electron barriers that were calculated at 0.6 eV or less, with 1.5 eV or more for holes, were 0.5 eV too low on average. About a fifth of the library was added after this comparison: most of its magnets, ordered alloys and semimetals, every crystal of over 24 atoms, and those with Pr, Nd or a noble gas. Eleven electron barriers with those metals, seven of them Cr's, were then 0.77 eV off, or 0.43 without Cr on BN, which was 2.2 eV too low. Three more were stopped unfinished.", "properties": {"electron barrier": {"bar": "missed, with an error in a change of substrate of 0.63 eV, against a bar of 0.40 and 1.31 for predicting no change", "least_change_taken_as_resolved": "0.65 eV"}, "hole barrier": {"bar": "missed, with an error in a change of substrate of 0.80 eV, against a bar of 0.40 and 1.71 for predicting no change", "least_change_taken_as_resolved": "0.8 eV"}}, "failed": {"a barrier's change between two metals on one substrate": "an error of 0.44 eV, against a bar of 0.40 and 0.38 for predicting no change", "work of separation": "an error in a change of 1.04 J/m², against a bar of 0.45 and 0.54 for predicting no change"}}, "known_limit": "Against measurements of liquid metals on crystals with a gap, this method's works of separation did worse than predicting no change. They are those of ideal, clean faces, and can be many times the measured ones, above all on diamond, SiC and nitrides.", "warnings": ["Nothing tests how far the two crystals would react in time, or whether this interface could be grown. Other faces, endings or oxygen contents can give very different values."], "caution": "Some of these results are doubtful; see the notes after them.", "substrate": {"formula": "MoO3", "space_group": "Pnma", "lattice_lengths_A": [13.616, 3.687, 3.901], "face": "(100)", "cells_in_the_ending": 1, "outer_planes_before_relaxing": "O, MoO at 1.8 Å, O at 2.2 Å", "on_the_relaxed_bare_face": "each element's outermost atom lies at a depth of 0.0 Å for O and 1.7 Å for Mo", "hse06_gap_eV": 3.2, "r2scan_rvv10_gap_without_spin_orbit_coupling_eV": 2.25, "spin_orbit_coupling_included": true, "bare_ionisation_energy_eV": 9.57, "bare_electron_affinity_eV": 6.37}, "film": {"formula": "InTe", "space_group": "Fm-3m", "lattice_lengths_A": [6.197, 6.197, 6.197], "face": "(111)", "cells_in_the_ending": 1, "outer_planes_before_relaxing": "In, Te at 1.8 Å", "on_the_relaxed_bare_face": "each element's outermost atom lies at a depth of 0.0 Å for In and 1.8 Å for Te", "note": "The lattice lengths are the unstrained crystal's, and the bare levels the strained film's.", "bare_work_function_eV": 4.14}, "fit": "5 cells of InTe(111) on 6 of MoO₃(100), with [1-21] along [001], in 86.3 Å² and 184 atoms; the film is strained by +2.8% and +1.0% in the plane and −2.1% along its normal", "values": {"electron_barrier_eV": 0.28, "hole_barrier_eV": 2.92, "work_of_separation_J_per_m2": 0.71, "shortest_distance_across_A": 2.45, "interface_dipole_eV": -2.5}, "standard_errors": {"electron_barrier_eV": 0.2, "hole_barrier_eV": 0.2, "interface_dipole_eV": 0.2}, "definitions": {"electron_barrier_eV": "The substrate's conduction edge less the Fermi level.", "hole_barrier_eV": "The Fermi level less the substrate's valence edge.", "work_of_separation_J_per_m2": "The energy to part the interface into two relaxed slabs, with the film still strained.", "shortest_distance_across_A": "The shortest distance between an atom of the substrate and one of the film.", "interface_dipole_eV": "How far joining raises the film's levels against the substrate's, from where a common vacuum level puts them.", "standard_errors": "Rough allowances for tied endings, a field in a slab, charge in r²SCAN's bands or a semimetal's gap on the k-mesh. They aren't statistical, and leave out the method's own error."}, "search": ["the learned potential PET-MAD, with D3's dispersion, relaxed 32 placings of 2 pairs of endings, and has a work of separation of 0.81 J/m² for this one", "MoO₃ ends, before relaxing and in one cell of its face, in O, MoO at 1.8 Å, O at 2.2 Å", "InTe ends, before relaxing and in one cell of its face, in In, Te at 1.8 Å"], "other_endings": ["in the same DFT with InTe ending in Te, In at 1.8 Å, which ranks 0.27 J/m² behind: electron barrier 0.28 eV, hole barrier 2.93 eV, dipole −2.66 eV and work of separation 0.45 J/m², with a bare work function of 3.99 eV for InTe and Te–O nearest across (its joined cell's furthest atom, of In, moved 2.75 Å; less sure, for charge in r²SCAN's own bands, a rearranged joined cell and a rearranged bare slab)"], "bonding": "shortest distance across 2.45 Å (In–O, the film's atom first); contacts within 1.17 times their covalent radii and 0.7 Å of both atoms' shortest: none", "structure": {"cell_A": [[0.0, 7.803, 0.0], [-11.061, -3.901, 0.0], [0.0, 0.0, 48.0]], "symbols": "O Mo O O O O Mo O O Mo O O O O Mo O O Mo O O O O Mo O O Mo O O O O Mo O O Mo O O O O Mo O O Mo O O O O Mo O O Mo O O O O Mo O O Mo O O O O Mo O O Mo O O O O Mo O O Mo O O O O Mo O O Mo O O O O Mo O O Mo O O O O Mo O O Mo O O O O Mo O O Mo O O O O Mo O O Mo O O O O Mo O O Mo O O O O Mo O O Mo O O O O Mo O O Mo O O O O Mo O Te In Te In Te In Te In Te In Te In Te In Te In Te In Te In Te In Te In Te In Te In Te In Te In Te In Te In Te In Te In", "substrate_atoms": 144, "positions_from_the_learned_potential_A": [[-6.45, 0.11, 7.13], [-6.45, 0.28, 8.79], [-6.46, 2.02, 9.0], [-4.61, -0.02, 9.33], [-6.46, 3.9, 11.16], [-4.61, 1.88, 11.46], [-4.61, 3.61, 11.69], [-4.61, 3.77, 13.36], [-6.45, 1.82, 13.95], [-6.45, 1.65, 15.62], [-6.45, 3.82, 15.84], [-4.61, 1.95, 16.15], [-6.45, 1.95, 17.97], [-4.61, 0.08, 18.28], [-4.61, 2.25, 18.5], [-4.61, 2.08, 20.16], [-6.45, 0.13, 20.76], [-6.45, 0.29, 22.41], [-6.44, 2.03, 22.66], [-4.61, -0.01, 23.03], [-6.45, 3.92, 24.82], [-4.62, 1.89, 25.07], [-4.61, 3.64, 25.25], [-4.63, 3.73, 26.99], [-6.45, 4.01, 7.13], [-6.45, 4.18, 8.79], [-6.46, -1.89, 9.0], [-4.61, 3.89, 9.33], [-6.46, 0.0, 11.16], [-4.61, 5.78, 11.46], [-4.61, -0.29, 11.69], [-4.61, -0.13, 13.36], [-6.45, -2.08, 13.95], [-6.45, -2.25, 15.62], [-6.45, -0.08, 15.84], [-4.61, 5.85, 16.15], [-6.45, -1.95, 17.97], [-4.61, 3.98, 18.28], [-4.61, 6.15, 18.5], [-4.61, 5.99, 20.16], [-6.45, 4.04, 20.76], [-6.46, 4.19, 22.41], [-6.46, -1.87, 22.66], [-4.61, 3.93, 23.02], [-6.45, -0.01, 24.8], [-4.58, 5.8, 25.24], [-4.6, -0.24, 25.24], [-4.61, 0.06, 26.96], [-2.77, 0.11, 7.13], [-2.77, 0.28, 8.79], [-2.77, 2.02, 9.0], [-0.93, -0.02, 9.33], [-2.77, 3.9, 11.16], [-0.93, 1.88, 11.46], [-0.92, 3.61, 11.69], [-0.92, 3.77, 13.36], [-2.77, 1.82, 13.95], [-2.77, 1.65, 15.62], [-2.77, 3.82, 15.84], [-0.92, 1.95, 16.15], [-2.77, 1.95, 17.97], [-0.92, 0.08, 18.28], [-0.92, 2.25, 18.5], [-0.92, 2.08, 20.16], [-2.77, 0.13, 20.76], [-2.76, 0.29, 22.41], [-2.78, 2.03, 22.66], [-0.92, 0.03, 23.02], [-2.77, 3.91, 24.81], [-0.94, 1.9, 25.21], [-0.92, 3.66, 25.24], [-0.91, 3.92, 26.97], [-2.77, 4.01, 7.13], [-2.77, 4.18, 8.79], [-2.77, 5.92, 9.0], [-0.93, 3.89, 9.33], [-2.77, 0.0, 11.16], [-0.93, 5.78, 11.46], [-0.92, -0.29, 11.69], [-0.92, -0.13, 13.36], [-2.77, 5.72, 13.95], [-2.77, 5.55, 15.62], [-2.77, -0.08, 15.84], [-0.92, 5.85, 16.15], [-2.77, 5.85, 17.97], [-0.92, 3.98, 18.28], [-0.92, 6.15, 18.5], [-0.92, 5.99, 20.16], [-2.77, 4.04, 20.76], [-2.77, 4.19, 22.41], [-2.75, 5.93, 22.66], [-0.92, 3.9, 23.03], [-2.76, 0.0, 24.8], [-0.9, 5.8, 25.09], [-0.91, -0.26, 25.25], [-0.91, -0.14, 26.99], [-10.14, 4.01, 7.13], [-10.14, 4.18, 8.79], [-10.14, -1.89, 9.0], [-8.3, 3.89, 9.33], [-10.14, 0.0, 11.16], [-8.3, -2.02, 11.46], [-8.3, -0.29, 11.69], [-8.3, -0.13, 13.36], [-10.14, -2.08, 13.95], [-10.14, -2.25, 15.62], [-10.14, -0.08, 15.84], [-8.3, -1.95, 16.15], [-10.14, -1.95, 17.97], [-8.3, 3.98, 18.28], [-8.3, -1.65, 18.5], [-8.3, -1.82, 20.16], [-10.14, 4.04, 20.76], [-10.13, 4.19, 22.41], [-10.13, -1.87, 22.66], [-8.3, 3.92, 23.03], [-10.14, -0.01, 24.8], [-8.3, -2.0, 25.24], [-8.29, -0.24, 25.26], [-8.3, 0.03, 26.99], [-10.14, 0.11, 7.13], [-10.14, 0.28, 8.79], [-10.14, 2.02, 9.0], [-8.3, -0.02, 9.33], [-10.14, 3.9, 11.16], [-8.3, 1.88, 11.46], [-8.3, 3.61, 11.69], [-8.3, 3.77, 13.36], [-10.14, 1.82, 13.95], [-10.14, 1.65, 15.62], [-10.14, 3.82, 15.84], [-8.3, 1.95, 16.15], [-10.14, 1.95, 17.97], [-8.3, 0.08, 18.28], [-8.3, 2.25, 18.5], [-8.3, 2.08, 20.16], [-10.14, 0.13, 20.76], [-10.14, 0.29, 22.41], [-10.14, 2.03, 22.66], [-8.29, 0.01, 23.03], [-10.13, 3.92, 24.81], [-8.29, 1.9, 25.12], [-8.29, 3.66, 25.27], [-8.3, 3.76, 27.02], [-1.7, 4.63, 40.87], [-10.55, 2.06, 39.53], [-10.58, -0.84, 37.43], [-1.73, 4.41, 35.8], [-10.57, 1.81, 34.04], [-10.53, -0.81, 32.19], [-1.65, 4.43, 30.71], [-10.4, 1.78, 28.14], [-6.12, 4.63, 40.87], [-3.91, 5.96, 39.53], [-3.95, 3.06, 37.43], [-6.15, 4.41, 35.8], [-3.94, 5.71, 34.04], [-3.9, 3.13, 32.21], [-6.11, 4.44, 30.63], [-3.74, 5.73, 28.37], [-3.91, 0.73, 40.87], [-1.7, 2.06, 39.53], [-1.73, 6.97, 37.43], [-3.94, 0.51, 35.8], [-1.73, 1.81, 34.04], [-1.73, 7.02, 32.2], [-3.99, 0.53, 30.73], [-1.93, 1.82, 28.32], [-10.55, -3.18, 40.87], [-8.34, -1.84, 39.53], [-8.37, 3.06, 37.43], [-10.57, -3.39, 35.8], [-8.36, -2.09, 34.04], [-8.35, 3.13, 32.2], [-10.6, -3.37, 30.63], [-8.36, -2.11, 28.56], [-8.33, 0.73, 40.87], [-6.12, 2.06, 39.53], [-6.16, -0.84, 37.43], [-8.36, 0.51, 35.8], [-6.15, 1.81, 34.04], [-6.16, -0.8, 32.2], [-8.35, 0.54, 30.72], [-6.23, 1.78, 28.15]], "relaxed_positions_A": [[-6.45, 0.11, 7.13], [-6.45, 0.28, 8.79], [-6.46, 2.02, 9.0], [-4.61, -0.02, 9.33], [-6.46, 3.9, 11.16], [-4.61, 1.88, 11.46], [-4.61, 3.61, 11.69], [-4.61, 3.77, 13.36], [-6.45, 1.82, 13.95], [-6.45, 1.65, 15.62], [-6.45, 3.82, 15.84], [-4.61, 1.95, 16.15], [-6.45, 1.95, 17.97], [-4.61, 0.08, 18.28], [-4.61, 2.25, 18.5], [-4.61, 2.08, 20.16], [-6.45, 0.13, 20.76], [-6.45, 0.29, 22.42], [-6.45, 2.04, 22.64], [-4.61, 0.02, 23.0], [-6.45, 3.89, 24.78], [-4.63, 1.91, 25.14], [-4.61, 3.73, 25.29], [-4.62, 3.75, 27.03], [-6.45, 4.01, 7.13], [-6.45, 4.18, 8.79], [-6.46, -1.89, 9.0], [-4.61, 3.89, 9.33], [-6.46, 0.0, 11.16], [-4.61, 5.78, 11.46], [-4.61, -0.29, 11.69], [-4.61, -0.13, 13.36], [-6.45, -2.08, 13.95], [-6.45, -2.25, 15.62], [-6.45, -0.08, 15.84], [-4.61, 5.85, 16.15], [-6.45, -1.95, 17.97], [-4.61, 3.98, 18.28], [-4.61, 6.15, 18.5], [-4.61, 5.99, 20.16], [-6.45, 4.04, 20.76], [-6.45, 4.19, 22.42], [-6.45, -1.87, 22.63], [-4.61, 3.95, 23.0], [-6.45, -0.07, 24.75], [-4.58, 5.82, 25.31], [-4.62, -0.15, 25.28], [-4.66, 0.05, 27.01], [-2.77, 0.11, 7.13], [-2.77, 0.28, 8.79], [-2.77, 2.02, 9.0], [-0.93, -0.02, 9.33], [-2.77, 3.9, 11.16], [-0.93, 1.88, 11.46], [-0.92, 3.61, 11.69], [-0.92, 3.77, 13.36], [-2.77, 1.82, 13.95], [-2.77, 1.65, 15.62], [-2.77, 3.82, 15.84], [-0.92, 1.95, 16.15], [-2.77, 1.95, 17.97], [-0.92, 0.08, 18.28], [-0.92, 2.25, 18.5], [-0.92, 2.08, 20.16], [-2.77, 0.13, 20.76], [-2.76, 0.29, 22.42], [-2.77, 2.04, 22.63], [-0.92, 0.05, 23.0], [-2.77, 3.87, 24.78], [-0.95, 1.91, 25.28], [-0.91, 3.75, 25.28], [-0.88, 3.92, 27.01], [-2.77, 4.01, 7.13], [-2.77, 4.18, 8.79], [-2.77, 5.92, 9.0], [-0.93, 3.89, 9.33], [-2.77, 0.0, 11.16], [-0.93, 5.78, 11.46], [-0.92, -0.29, 11.69], [-0.92, -0.13, 13.36], [-2.77, 5.72, 13.95], [-2.77, 5.55, 15.62], [-2.77, -0.08, 15.84], [-0.92, 5.85, 16.15], [-2.77, 5.85, 17.97], [-0.92, 3.98, 18.28], [-0.92, 6.15, 18.5], [-0.92, 5.99, 20.16], [-2.77, 4.04, 20.76], [-2.77, 4.19, 22.42], [-2.75, 5.94, 22.63], [-0.92, 3.93, 23.0], [-2.76, -0.04, 24.77], [-0.9, 5.82, 25.16], [-0.92, -0.17, 25.28], [-0.91, -0.12, 27.03], [-10.14, 4.01, 7.13], [-10.14, 4.18, 8.79], [-10.14, -1.89, 9.0], [-8.3, 3.89, 9.33], [-10.14, 0.0, 11.16], [-8.3, -2.02, 11.46], [-8.3, -0.29, 11.69], [-8.3, -0.13, 13.36], [-10.14, -2.08, 13.95], [-10.14, -2.25, 15.62], [-10.14, -0.08, 15.84], [-8.3, -1.95, 16.15], [-10.14, -1.95, 17.97], [-8.3, 3.98, 18.28], [-8.3, -1.65, 18.5], [-8.3, -1.82, 20.16], [-10.14, 4.04, 20.76], [-10.14, 4.19, 22.42], [-10.14, -1.87, 22.63], [-8.29, 3.95, 23.0], [-10.14, -0.06, 24.75], [-8.3, -1.98, 25.38], [-8.29, -0.13, 25.28], [-8.29, 0.12, 27.0], [-10.14, 0.11, 7.13], [-10.14, 0.28, 8.79], [-10.14, 2.02, 9.0], [-8.3, -0.02, 9.33], [-10.14, 3.9, 11.16], [-8.3, 1.88, 11.46], [-8.3, 3.61, 11.69], [-8.3, 3.77, 13.36], [-10.14, 1.82, 13.95], [-10.14, 1.65, 15.62], [-10.14, 3.82, 15.84], [-8.3, 1.95, 16.15], [-10.14, 1.95, 17.97], [-8.3, 0.08, 18.28], [-8.3, 2.25, 18.5], [-8.3, 2.08, 20.16], [-10.14, 0.13, 20.76], [-10.14, 0.29, 22.42], [-10.14, 2.03, 22.64], [-8.29, 0.03, 22.98], [-10.13, 3.89, 24.78], [-8.29, 1.92, 25.1], [-8.3, 3.73, 25.3], [-8.29, 3.7, 27.04], [-1.68, 4.73, 40.66], [-10.53, 2.16, 39.32], [-10.56, -0.74, 37.22], [-1.71, 4.51, 35.59], [-10.55, 1.91, 33.83], [-10.56, -0.64, 32.03], [-1.67, 4.57, 30.47], [-10.53, 1.87, 28.18], [-6.1, 4.73, 40.66], [-3.89, 6.06, 39.32], [-3.93, 3.16, 37.22], [-6.13, 4.51, 35.59], [-3.92, 5.81, 33.83], [-3.92, 3.26, 32.02], [-6.12, 4.61, 30.39], [-3.86, 5.78, 28.26], [-3.89, 0.83, 40.66], [-1.68, 2.16, 39.32], [-1.71, 7.07, 37.22], [-3.92, 0.61, 35.59], [-1.71, 1.91, 33.83], [-1.72, 7.16, 32.02], [-3.97, 0.67, 30.48], [-1.79, 1.88, 28.25], [-10.53, -3.07, 40.66], [-8.32, -1.74, 39.32], [-8.35, 3.16, 37.22], [-10.55, -3.29, 35.59], [-8.34, -1.99, 33.83], [-8.35, 3.26, 32.01], [-10.61, -3.2, 30.4], [-8.37, -2.02, 28.33], [-8.31, 0.83, 40.66], [-6.1, 2.16, 39.32], [-6.14, -0.74, 37.22], [-8.34, 0.61, 35.59], [-6.13, 1.91, 33.83], [-6.15, -0.64, 32.03], [-8.35, 0.67, 30.5], [-6.14, 1.87, 28.17]], "largest_force_eV_per_A": 0.058}, "notes_on_the_results": {"warnings": ["The Fermi level has reached r²SCAN's own conduction band, whose carriers hold it back, so the barriers are less sure. The edges are read just behind the relaxed atoms."]}, "run_times": ["structure search with the learned potential PET-MAD and D3 (184 atoms): 355 s on 16 vCPUs (Intel Xeon).", "r²SCAN+rVV10 potentials and edges of a bulk crystal in our DFT code (16 atoms): 6 s on 16 vCPUs (AMD EPYC).", "HSE06 band edges of a bulk crystal in our DFT code (16 atoms): 13 s on 16 vCPUs (Intel Xeon).", "r²SCAN+rVV10 relaxation of a slab in our DFT code, 5 runs (40 to 184 atoms): 34 to 1,306 s each on 16 vCPUs (AMD EPYC, Intel Xeon).", "r²SCAN+rVV10 single point of a slab in our DFT code, 2 runs (184 atoms): 304 to 367 s each on 60 vCPUs (Intel Xeon).", "r²SCAN+rVV10 single point of a slab in our DFT code, 3 runs (40 to 144 atoms): 31 to 161 s each on 16 vCPUs (AMD EPYC)."]}